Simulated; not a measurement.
{"subject": "Segregation of Ag to the Σ11 (113)[1-10] symmetric tilt boundary of Rh (fcc)", "series": ["Guests at the Σ11 (113)[1-10] symmetric tilt boundary of Rh (fcc), in which the guest changes", "Ag at the grain boundaries of Rh (fcc), in which the boundary changes", "Ag at the Σ11 (113)[1-10] symmetric tilt boundary of fcc metals, in which the host changes"], "method": "Plane-wave PAW r²SCAN, at a cutoff of 450 eV, with no spin–orbit coupling, zero-point energy or entropy. The periodic cell has 168 sites and one guest for every 0.84 nm² of the boundary, 8.9 Å from its images. Its size is fixed, and its second boundary, whose atoms are held, is 13.9 Å away. The learned potential PET-MAD proposed forms at the boundary from 19 starts. r²SCAN relaxed 4 of those forms, mostly the likeliest to be lowest. The perfect crystal, in a cell of 108 sites, was searched likewise. The starts had the guest both on sites and in holes, and an atom that it replaces goes to the perfect crystal. A guest beside a vacancy wasn't tried, and a large one may lie lower there. Relaxations ran to 0.015 eV/Å, looser than the program's default, on 5 k-points with a Gaussian smearing of 0.25 eV. Each energy is a single point on 24 k-points, at a smearing of 0.15 eV, with a search for lower electronic states, extrapolated to no smearing. In those the program solves a few k-points and interpolates to the rest, which isn't its default, and the search's trials take a coarser mesh. The other cells' meshes are about as dense. The other methods are such single points on r²SCAN's lowest structures, scaled to their own volume of Rh: PBEsol (360 eV, lengths × 0.9943) and RPBE (360 eV, lengths × 1.0142). Neighbours are an element's atoms up to 1.25 times as far as its nearest. A segregation energy is a form's energy less that of the guest's lowest form in the perfect crystal, so a negative one means that the boundary binds it. Whether the guest would dissolve or precipitate isn't tested.", "known_errors": "In our tests on 14 cases in metals, twice the area moved the lowest segregation energy by 0.04 eV on average (6% of the mean size, and at most 0.20 eV), and the change in the work of separation by 0.05 eV on average (5% of the mean size, and at most 0.39 eV). Harder searches on other potentials found a form over 0.05 eV lower, in the bulk or at the boundary, in none of 40 random cases, and on the faces in 1 of 40.", "lab_check": "This sort missed its lab check, of segregation energies in metals. Differences between guests' enthalpies in one metal were off by 0.43 eV, or 139% of their measured size. The median of three of our higher-energy boundaries stood for a polycrystal. Ours is the lowest site's energy at 0 K, while a measurement is made hot, and averages over many sites.", "clean_boundary": {"method": "r²SCAN", "crystal": "fcc", "sigma": 11, "disorientation_deg": 50.48, "energy_J_m2": 0.515, "excess_volume_A": 0.12, "work_of_separation_J_m2": 4.86, "roomiest_hole_radius_A": 2.05, "roomiest_hole_radius_in_the_bulk_A": 1.9, "repeat_in_coincidence_cells": 1, "found_by": "A search of 3,020 trials on interatomic potentials, ranked by the learned PET-MAD, varied the grains' slide, the boundary's number of atoms and its repeat, at the crystal's composition. r²SCAN relaxed the lowest candidates, and this is the lowest of those that ended soundly, or the simplest that ties with it."}, "in_the_perfect_crystal": [{"form": "in place of Rh", "r²SCAN": {"site_without_the_guest": {"neighbours": "12 Rh at a mean 2.69 Å", "Voronoi_volume_A3": 13.7}, "guest_to_neighbours_A": {"Rh": [2.73, 2.73, 2.73, 2.73, 2.73, 2.73, 2.73, 2.73, 2.73, 2.73, 2.73, 2.73]}, "guest_Voronoi_volume_A3": 14.4, "largest_move_of_the_host_A": 0.04, "guest_Bader_charge_e": 0.06}}], "at_the_boundary": [{"form": "in place of Rh, on the plane (the roomiest site)", "such_places_per_nm2": 8.35, "r²SCAN": {"site_without_the_guest": {"neighbours": "12 Rh at a mean 2.73 Å", "Voronoi_volume_A3": 14.5}, "guest_to_neighbours_A": {"Rh": [2.74, 2.74, 2.75, 2.75, 2.76, 2.76, 2.76, 2.76, 2.8, 2.8, 2.8, 2.8]}, "guest_Voronoi_volume_A3": 15.2, "largest_move_of_the_host_A": 0.06, "guest_Bader_charge_e": 0.06, "segregation_energy_eV": -0.37}}, {"form": "in place of Rh, 1.3 Å from the plane", "such_places_per_nm2": 16.7, "r²SCAN": {"site_without_the_guest": {"neighbours": "11 Rh at a mean 2.67 Å", "Voronoi_volume_A3": 14.1}, "guest_to_neighbours_A": {"Rh": [2.57, 2.71, 2.71, 2.72, 2.72, 2.72, 2.73, 2.73, 2.77, 2.78, 2.78]}, "guest_Voronoi_volume_A3": 14.9, "largest_move_of_the_host_A": 0.07, "guest_Bader_charge_e": 0.06, "segregation_energy_eV": -0.17}}, {"form": "in place of Rh, 2.3 Å from the plane", "such_places_per_nm2": 16.7, "r²SCAN": {"site_without_the_guest": {"neighbours": "12 Rh at a mean 2.69 Å", "Voronoi_volume_A3": 13.8}, "guest_to_neighbours_A": {"Rh": [2.7, 2.7, 2.7, 2.73, 2.73, 2.73, 2.73, 2.74, 2.76, 2.76, 2.77, 2.77]}, "guest_Voronoi_volume_A3": 14.5, "largest_move_of_the_host_A": 0.06, "guest_Bader_charge_e": 0.06, "segregation_energy_eV": -0.04}}, {"form": "in place of Rh, 3.5 Å from the plane (the tightest site)", "such_places_per_nm2": 16.7, "r²SCAN": {"site_without_the_guest": {"neighbours": "12 Rh at a mean 2.68 Å", "Voronoi_volume_A3": 13.6}, "guest_to_neighbours_A": {"Rh": [2.7, 2.7, 2.71, 2.71, 2.71, 2.72, 2.72, 2.73, 2.73, 2.74, 2.74, 2.75]}, "guest_Voronoi_volume_A3": 14.3, "largest_move_of_the_host_A": 0.05, "guest_Bader_charge_e": 0.06, "segregation_energy_eV": -0.02}}], "lowest_form": {"segregation_energy_eV": {"r²SCAN": -0.37, "PBEsol": -0.35, "RPBE": -0.34}, "agreement": "The methods agree on the sign. In r²SCAN, PBEsol and RPBE the boundary binds the guest. They span 0.03 eV, or 8% of the largest."}, "cohesion": {"method": "The cell is parted at the weakest cut that was found for the clean boundary (others may be as weak) by 13 Å of vacuum, with a dipole correction, and relaxed. The change in the work of separation is the guest's energy on the faces less that in its lowest form at the boundary (Rice and Wang's measure), so a positive one strengthens it and a negative one embrittles it. This is ideal brittle parting, with no plasticity, and it matters only as far as the guest gathers there. r²SCAN relaxed 3 of the potential's forms on the faces.", "lab_check": "This sort passed its lab check, of the sign of a guest's effect on cohesion in metals. Most of those measurements are loose, and the size of the change is unchecked.", "with_the_guest_in_its_lowest_form_on_or_just_under_either_face": {"form": "added, 1.4 Å beyond the outermost plane of a face", "r²SCAN": {"guest_to_neighbours_A": {"Rh": [2.75, 2.75, 2.8, 2.8, 2.8]}, "largest_move_of_the_host_A": 0.04, "guest_Bader_charge_e": 0.07, "change_in_work_function_eV": -0.19, "segregation_energy_eV": -1.43}, "change_in_work_of_separation_eV_per_guest": {"r²SCAN": -1.06, "PBEsol": -1.08, "RPBE": -1.14}, "at_this_coverage": {"r²SCAN": {"J_m2": -0.2, "percent_of_the_clean_work": -4.2}}, "agreement": "The methods agree on the sign. In r²SCAN, PBEsol and RPBE it lowers the work of separation of the boundary. They span 0.08 eV, or 7% of the largest."}, "with_the_guest_left_where_that_cut_finds_it": {"form": "in place of Rh, 0.3 Å beyond the outermost plane of a face", "r²SCAN": {"site_without_the_guest": {"neighbours": "7 Rh at a mean 2.63 Å"}, "guest_off_that_site_A": 0.35, "guest_to_neighbours_A": {"Rh": [2.78, 2.78, 2.78, 2.81, 2.81, 2.83, 2.84]}, "largest_move_of_the_host_A": 0.08, "guest_Bader_charge_e": 0.06, "change_in_work_function_eV": -0.07, "segregation_energy_eV": -1.38}, "change_in_work_of_separation_eV_per_guest": {"r²SCAN": -1.01, "PBEsol": -1.06, "RPBE": -1.03}, "at_this_coverage": {"r²SCAN": {"J_m2": -0.19, "percent_of_the_clean_work": -4.0}}, "agreement": "The methods agree on the sign. In r²SCAN, PBEsol and RPBE it lowers the work of this parting, which isn't the easiest. They span 0.05 eV, or 5% of the largest."}}, "structure": {"about": "The lowest form at the boundary, relaxed in r²SCAN, in Å, from the guest outwards. The boundary is normal to z.", "cell": [[9.406, 4.457, 0.0], [0.0, 8.913, 0.0], [0.0, 0.0, 27.75]], "atoms": "Ag 0.00 0.00 0.00; Rh 2.74 0.05 0.00; Rh -2.74 0.05 0.00; Rh 0.00 -2.43 -1.28; Rh 0.00 -2.43 1.28; Rh -1.36 -0.37 -2.37; Rh -1.36 -0.37 2.37; Rh 1.36 -0.37 -2.37; Rh 1.36 -0.37 2.37; Rh -1.36 2.10 -1.27; Rh -1.36 2.10 1.27; Rh 1.36 2.10 1.27; Rh 1.36 2.10 -1.27; Rh -2.68 -2.37 -1.27; Rh 2.68 -2.37 -1.27; Rh -2.68 -2.37 1.27; Rh 2.68 -2.37 1.27; Rh 0.00 1.65 -3.50; Rh 0.00 1.65 3.50; Rh -1.36 -4.41 0.00; Rh -4.03 -0.36 -2.33; Rh -4.03 -0.36 2.33; Rh 4.03 -0.36 -2.33; Rh 4.03 -0.36 2.33; Rh -1.34 -2.80 -3.52; Rh -1.34 -2.80 3.52; Rh 1.34 -2.80 -3.52; Rh 1.34 -2.80 3.52; Rh 1.36 4.50 0.00; Rh 0.00 4.08 -2.34; Rh 0.00 4.08 2.34; Rh -4.03 2.08 -1.27; Rh -4.04 2.08 1.27; Rh 4.04 2.08 1.27; Rh 4.04 2.08 -1.27; Rh 0.00 -0.77 -4.66; Rh 0.00 -0.77 4.66; Rh -2.69 1.66 -3.51; Rh -2.69 1.66 3.51; Rh 2.69 1.66 -3.51; Rh 2.69 1.66 3.51; Rh 2.69 4.10 -2.33; Rh 2.69 4.10 2.34; Rh -2.69 -0.77 -4.66; Rh 2.69 -0.77 -4.66; Rh -2.69 -0.77 4.66; Rh 2.69 -0.77 4.66; Rh -4.03 -4.41 0.00; Rh -2.69 -4.81 2.34; Rh -2.69 -4.82 -2.33; Rh -4.02 -2.80 -3.51; Rh -4.02 -2.80 3.51; Rh 4.03 4.50 0.00; Rh -1.34 1.26 -5.79; Rh 1.35 1.26 -5.79; Rh -1.34 1.26 5.80; Rh 1.35 1.26 5.80; Rh -1.34 3.69 -4.65; Rh -1.34 3.68 4.66; Rh 1.35 3.69 -4.65; Rh 1.35 3.68 4.66; Rh 0.00 -3.20 -5.80; Rh 0.00 -3.20 5.80; Rh -2.68 -3.20 -5.80; Rh -2.68 -3.20 5.80; Rh -1.34 -1.18 -6.94; Rh -4.03 1.26 -5.80; Rh 1.35 -1.18 -6.94; Rh -1.34 -1.18 6.95; Rh -4.03 1.26 5.80; Rh 1.35 -1.18 6.95; Rh 4.04 1.26 -5.80; Rh 4.04 1.26 5.80; Rh 4.03 3.69 -4.65; Rh 4.03 3.69 4.65; Rh 0.00 3.28 -6.94; Rh 0.00 3.28 6.94; Rh -4.03 -5.23 -4.65; Rh -4.03 -5.23 4.65; Rh -4.03 -1.18 -6.94; Rh -4.03 -1.18 6.94; Rh 4.03 -1.18 -6.94; Rh 4.03 -1.18 6.94; Rh 4.03 6.11 -3.51; Rh 4.03 6.11 3.51; Rh 0.00 0.85 -8.09; Rh 0.00 0.85 8.09; Rh 2.69 3.28 -6.94; Rh 2.69 3.28 6.94; Rh -2.69 0.85 -8.09; Rh 2.69 0.85 -8.09; Rh -2.69 0.85 8.09; Rh 2.69 0.85 8.09; Rh 2.69 5.71 -5.80; Rh 2.69 5.71 5.80; Rh -1.34 -3.61 -8.09; Rh 1.35 -3.61 -8.09; Rh -1.34 -3.61 8.09; Rh 1.34 -3.61 8.09; Rh -2.69 -5.63 -6.94; Rh -2.69 -5.63 6.94; Rh 0.00 -1.59 -9.23; Rh 0.00 -1.59 9.23; Rh -4.03 -3.61 -8.09; Rh -4.03 -3.61 8.09; Rh -2.69 -1.59 -9.23; Rh 2.69 -1.59 -9.23; Rh -2.69 -1.58 9.23; Rh 2.69 -1.58 9.23; Rh -1.34 2.87 -9.23; Rh 1.35 2.87 -9.23; Rh -1.34 2.87 9.23; Rh 1.35 2.87 9.23; Rh -1.34 0.45 -10.37; Rh 1.35 0.45 -10.37; Rh -1.34 0.45 10.37; Rh 1.35 0.45 10.37; Rh 4.03 2.87 -9.23; Rh 4.03 5.30 -8.09; Rh 4.03 2.87 9.23; Rh 4.03 5.30 8.09; Rh 0.00 -4.01 -10.37; Rh 0.00 -4.01 10.37; Rh -4.03 0.45 -10.37; Rh 4.03 0.45 -10.37; Rh -4.03 0.45 10.37; Rh 4.03 0.45 10.37; Rh -2.68 -4.01 -10.37; Rh -2.69 -4.01 10.37; Rh -4.03 -6.04 -9.23; Rh -4.03 -6.04 9.23; Rh 2.69 4.90 -10.37; Rh 2.69 4.90 10.37; Rh -1.34 -1.99 -11.55; Rh 1.35 -1.99 -11.55; Rh -1.34 -1.99 11.55; Rh 1.35 -1.99 11.55; Rh 0.00 2.47 -11.55; Rh 0.00 2.47 11.55; Rh -2.68 2.47 -11.55; Rh 2.69 2.47 -11.55; Rh -2.69 2.47 11.55; Rh 2.69 2.47 11.55; Rh -4.03 -1.99 -11.55; Rh 4.03 -1.99 -11.55; Rh -4.03 -1.99 11.55; Rh 4.03 -1.99 11.55; Rh 0.00 0.03 -12.61; Rh 0.00 0.03 12.61; Rh -2.68 0.03 -12.61; Rh 2.69 0.03 -12.61; Rh -2.68 0.03 12.61; Rh 2.69 0.03 12.61; Rh -1.34 -4.43 -12.61; Rh -1.34 -4.43 12.61; Rh 1.35 4.48 -12.61; Rh 1.35 4.48 12.61; Rh -4.03 -4.43 -12.61; Rh -4.03 -4.43 12.61; Rh 4.04 4.48 -12.61; Rh 4.04 4.48 12.61; Rh 0.00 -2.40 -13.87; Rh -1.34 2.06 -13.87; Rh 1.35 2.06 -13.87; Rh -2.68 -2.40 -13.87; Rh 2.69 -2.40 -13.87; Rh -4.03 2.06 -13.87; Rh 4.04 2.06 -13.87"}, "run_times": ["relaxations with the learned potential PET-MAD, which propose the guest's sites, 3 runs (108 to 168 atoms): 161 to 275 s each on 16 vCPUs (AMD EPYC, Intel Xeon).", "r²SCAN relaxation, 4 runs (108 to 109 atoms): 100 to 658 s each on 8 vCPUs (AMD EPYC).", "r²SCAN single point, with a search for lower electronic states, in the DFT code, 9 runs (108 to 169 atoms): 33 to 293 s each on one H200.", "PBEsol stresses of the perfect crystal, for its lattice, in the DFT code (1 atoms): 6 s on 16 vCPUs (AMD EPYC).", "PBEsol single point, with a search for lower electronic states, in the DFT code, 2 runs (108 atoms): 144 to 359 s each on 8 vCPUs (AMD EPYC).", "RPBE stresses of the perfect crystal, for its lattice, in the DFT code (1 atoms): 5 s on 16 vCPUs (AMD EPYC).", "RPBE single point, with a search for lower electronic states, in the DFT code, 2 runs (108 atoms): 247 to 429 s each on 8 vCPUs (AMD EPYC).", "r²SCAN relaxation, 6 runs (168 to 169 atoms): 13 to 22 s each on one H200.", "r²SCAN relaxation, 4 runs (168 atoms): 188 to 225 s each on 16 vCPUs (AMD EPYC).", "r²SCAN single point, with a search for lower electronic states, in the DFT code (168 atoms): 72 s on one H100.", "PBEsol single point, with a search for lower electronic states, in the DFT code, 3 runs (168 to 169 atoms): 37 to 44 s each on one H200.", "PBEsol single point, with a search for lower electronic states, in the DFT code, 2 runs (168 atoms): 33 to 39 s each on one H100.", "RPBE single point, with a search for lower electronic states, in the DFT code, 3 runs (168 to 169 atoms): 42 to 46 s each on one H200.", "RPBE single point, with a search for lower electronic states, in the DFT code, 2 runs (168 atoms): 42 to 52 s each on one H100.", "r²SCAN relaxation (168 atoms): 25 s on one H100."]}